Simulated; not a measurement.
{"property": "nucleation of a metal on a surface: a small cluster, flat against heaped", "metal": "Mn", "atoms": 4, "substrate": "bare AlN(10-10)", "series": ["Mn clusters on bare AlN(10-10), by the number of atoms", "Clusters of 4 atoms on bare AlN(10-10), by the metal", "Clusters of 4 Mn atoms, by the substrate"], "slab": "The slab was cut from the bulk crystal, with 4 bilayers and a bare, relaxed back. The lowest 2 are held. Its cell has 96 atoms.", "method": "Plane-wave PAW DFT, with a dipole correction, a 2×2 k-mesh and 0.03 eV of Gaussian smearing, from which the energies are extrapolated to none. r²SCAN+rVV10 (cutoff 510 eV) chose the structures. PBEsol (510 eV) and rev-vdW-DF2 (510 eV) relaxed those again wherever they give a value, with no wider search. All are on r²SCAN+rVV10's lattice. HSE06+D3(BJ) (510 eV) gives single points on r²SCAN+rVV10's structures. In the DFT code each final energy had a search for lower electronic states with collinear spins, which doesn't try every magnetic order. There is no spin–orbit, zero-point or thermal term, and no vibrations were calculated. The free atom is in each method's lowest state, which needn't be the real atom's.", "search": "The learned potentials PET-MAD-S v1.6.0 and PET-OMat-S v1.0.0 (with D3) and a third one relaxed 450 random, grown and altered starts, and any that split or came within 4.3 Å of its periodic image was dropped. r²SCAN+rVV10 at 450 eV on a 1×1 k-mesh shifted off Γ began to relax 19 of their low structures, and went on with 8, of which 2 had the full settings. A potential also chose some of the relaxations' steps, but every structure here ends on DFT's own forces (at most 0.06 eV/Å, or 0.08 in the other relaxed methods).", "definitions": "A cluster is heaped if an atom sits on top of others, or stands over 1.2 Å above one and clearly further from the slab, so an upright one counts. Any other is called flat, and can be tilted, puckered or even three-dimensional. Either may be a saddle. One under which a bond of the slab has parted counts apart, as reacted. Reactions, alloying and defects weren't searched for. But for their difference, the energies are of the lower of flat and heaped, and a positive binding is a gain.", "known_errors": "This method missed our own marks against measurements. In r²SCAN+rVV10, dimers' binding on metals had a median error of 47% (0.09 eV; always guessing the measured median gives 34%), too strong in 6 of 14, with the right sign in 10 of 11 changes over 0.1 eV. Lone atoms' binding, nearly all on metals, had a median error of 26% (0.53 eV; always guessing the measured median gives 15%), too strong in 21 of 26, with the right sign in 48 of 62 changes over 0.1 eV. Whether the flat cluster of six is the lower gave the observed wetting in 50 of 59 pairs, and wrongly said 'wets' in 9 and 'does not wet' in 0, while guessing that metals alone are wetted gets 50. No nitride, silica or passivated face was among these. A search of twice the effort from another seed, on 25 random pairs of this sort, ended over 0.1 eV lower for 8 of 129 structures and as much higher for 1 (by at most 1.2 eV, or 11% of that one's binding against free atoms). It found 6 forms that the first hadn't, and missed 3. With a denser mesh (and a metal one layer thicker) or a wider sheet, the binding per atom of 12 clusters of four against free atoms moved by at most 0.09 eV (2%). Heaped less flat moved by at most 0.11 eV (10% of its mean size), but for one case whose new search missed the lowest heap, by 2.0 eV.", "note": "Its flat form's atoms differ in height by 0.9 Å, so that form isn't a level layer.", "energies_eV": {"heaped less flat, for the whole cluster (positive if flat is lower)": {"r²SCAN+rVV10": 0.82, "PBEsol": 0.77, "rev-vdW-DF2": 0.59, "HSE06+D3(BJ)": 1.09}, "binding per atom, against lone adatoms": {"r²SCAN+rVV10": 0.34, "PBEsol": 0.6, "rev-vdW-DF2": 0.44, "HSE06+D3(BJ)": 0.25}, "binding of the last atom, against a lone adatom": {"r²SCAN+rVV10": 0.81, "PBEsol": 0.97, "rev-vdW-DF2": 0.76}, "binding per atom, against free atoms": {"r²SCAN+rVV10": 2.6, "PBEsol": 2.95, "rev-vdW-DF2": 2.54, "HSE06+D3(BJ)": 2.33}, "binding against two clusters, of 2 and 2 atoms": {"r²SCAN+rVV10": 0.29, "PBEsol": 0.63, "rev-vdW-DF2": 0.6, "HSE06+D3(BJ)": 0.24}}, "agreement_on_the_sign": {"heaped less flat, for the whole cluster (positive if flat is lower)": "all 4 methods agree", "binding per atom, against lone adatoms": "all 4 methods agree"}, "changes_of_form": ["The methods' values for the flat cluster are of unlike magnetic states, whose atoms' moments sum to 9.8 μB in r²SCAN+rVV10, 0.6 μB in PBEsol, 0.6 μB in rev-vdW-DF2 and 9.8 μB in HSE06+D3(BJ)."], "structures_in_r²SCAN+rVV10": {"surface_cell_ang": [[10.56, 0.0], [-4.69, 8.77]], "flat": {"shape": "three-dimensional", "raised_atoms": 0, "distances_between_neighbours_ang": [2.59, 2.65, 2.68, 2.87], "each_atom's_nearest_in_the_slab_ang": ["N 2.13, N 2.24", "Al 2.74, Al 3.13", "N 2.01", "N 1.99"], "heights_over_the_clean_slab's_highest_atom_but_H_ang": [1.65, 2.55, 1.78, 1.93], "largest_move_of_a_slab_atom_but_H_ang": 0.33, "bader_charge_e": 1.02, "atoms'_Hirshfeld_moments_muB": [4.8, -4.1, 4.5, 4.6], "moment_of_the_cell_muB": 10.0, "highest_filled_and_lowest_empty_level_on_the_mesh_from_the_vacuum_eV": [-4.19, -3.41], "binding_within_the_cluster_lifted_off_and_frozen_eV": 2.6, "binding_of_that_frozen_cluster_to_the_slab_eV": 7.82, "distance_to_its_periodic_image_ang": 5.2, "atoms_from_its_middle_ang": ["Mn -1.36 2.55 -0.33", "Mn 0.05 0.49 0.57", "Mn -0.74 -1.85 -0.19", "Mn 2.05 -1.18 -0.05"], "nearest_slab_atoms_ang": ["N 2.32 -1.32 -2.01", "N -0.41 -2.77 -1.95", "N -0.12 3.08 -1.97", "N -2.70 1.71 -1.92", "Al -1.68 2.88 -2.93", "Al 0.79 1.44 -1.89", "Al -1.86 0.03 -1.87", "Al 3.17 -2.98 -1.96", "Al 0.66 -1.47 -2.84", "Al -2.11 -2.96 -2.76", "Al 3.42 -0.02 -2.77", "Al 0.46 -4.34 -2.14", "N -0.24 0.17 -2.87"]}, "heaped": {"shape": "three-dimensional", "raised_atoms": 1, "distances_between_neighbours_ang": [2.55, 2.55, 2.68, 2.68, 2.79, 2.86], "each_atom's_nearest_in_the_slab_ang": ["N 1.96", "N 1.96", "Al 2.77, Al 2.77", "N 4.27"], "heights_over_the_clean_slab's_highest_atom_but_H_ang": [1.82, 1.82, 2.34, 3.93], "largest_move_of_a_slab_atom_but_H_ang": 0.26, "bader_charge_e": 0.57, "atoms'_Hirshfeld_moments_muB": [4.2, 4.2, 4.4, -4.8], "moment_of_the_cell_muB": 8.0, "highest_filled_and_lowest_empty_level_on_the_mesh_from_the_vacuum_eV": [-3.95, -2.82], "binding_within_the_cluster_lifted_off_and_frozen_eV": 4.09, "binding_of_that_frozen_cluster_to_the_slab_eV": 5.51, "distance_to_its_periodic_image_ang": 7.8, "atoms_from_its_middle_ang": ["Mn 1.51 0.21 -0.66", "Mn -1.01 -1.14 -0.66", "Mn -0.79 1.48 -0.14", "Mn 0.29 -0.54 1.45"], "nearest_slab_atoms_ang": ["N 1.95 -0.36 -2.48", "N -0.79 -1.82 -2.48", "Al 0.44 2.42 -2.44", "Al -2.25 0.98 -2.44", "Al 0.28 -0.52 -3.34", "Al 3.06 0.94 -3.29", "Al -2.48 -2.02 -3.29", "Al 2.80 -1.96 -2.63", "Al 0.07 -3.42 -2.63", "N -0.60 1.12 -3.37"]}}, "states_in_HSE06+D3(BJ)": {"flat": {"moment_of_the_cell_muB": 10.0, "highest_filled_and_lowest_empty_level_on_the_mesh_from_the_vacuum_eV": [-4.09, -3.01]}, "heaped": {"moment_of_the_cell_muB": 8.0, "highest_filled_and_lowest_empty_level_on_the_mesh_from_the_vacuum_eV": [-3.96, -2.56]}, "clean slab": {"band_edges_from_the_vacuum_on_a_2x2_mesh_through_Gamma_eV": [-6.3, -2.43]}, "D3's_part_of_heaped_less_flat_which_can_jump_with_coordination_eV": 0.22}, "lone_adatom": {"binding_against_the_free_atom_eV": {"r²SCAN+rVV10": 2.27, "PBEsol": 2.35, "rev-vdW-DF2": 2.1, "HSE06+D3(BJ)": 2.08}, "in_r²SCAN+rVV10": {"each_atom's_nearest_in_the_slab_ang": ["N 2.04"], "heights_over_the_clean_slab's_highest_atom_but_H_ang": [1.79], "largest_move_of_a_slab_atom_but_H_ang": 0.29, "bader_charge_e": 0.18, "atoms'_Hirshfeld_moments_muB": [5.0], "moment_of_the_cell_muB": 5.0, "highest_filled_and_lowest_empty_level_on_the_mesh_from_the_vacuum_eV": [-4.53, -2.7]}}, "free_atom's_unpaired_electrons": {"r²SCAN+rVV10": 5.0, "PBEsol": 5.0, "rev-vdW-DF2": 5.0, "HSE06+D3(BJ)": 5.0}, "clean_slab_in_r²SCAN+rVV10": {"band_edges_from_the_vacuum_on_a_2x2_mesh_through_Gamma_eV": [-5.83, -2.68]}, "other_runs": "Those of the lone adatom, the clean slab and the other references are in this pair's record of two atoms, and each smaller cluster's in its own.", "run_times": ["relaxations with a learned potential, and not DFT, 5 runs (100 atoms): 1 to 17 s each on one shared H100.", "search for a cluster's structures on the learned potential PET-MAD-S v1.6.0 (100 atoms): 633 s on 8 vCPUs (Intel Xeon).", "search for a cluster's structures on the learned potential PET-OMat-S v1.0.0 (100 atoms): 526 s on 8 vCPUs (Intel Xeon).", "r²SCAN+rVV10 points of a first look at a cluster, in the DFT code, 8 runs (100 atoms): 94 to 248 s each on 8 vCPUs (AMD EPYC, AMD EPYC 9755, Intel Xeon).", "r²SCAN+rVV10 points of a first look at a cluster (first steps chosen on PET-MAD-S v1.6.0, corrected to them), in the DFT code, 6 runs (100 atoms): 125 to 617 s each on 8 vCPUs (AMD EPYC, AMD EPYC 9755, Intel Xeon).", "r²SCAN+rVV10 points of a first look at a cluster (first steps chosen on PET-OMat-S v1.0.0, corrected to them), in the DFT code, 5 runs (100 atoms): 125 to 191 s each on 8 vCPUs (AMD EPYC, AMD EPYC 9755, Intel Xeon).", "r²SCAN+rVV10 points that relax a cluster, in the DFT code, 5 runs (100 atoms): 33 to 186 s each on 8 vCPUs (AMD EPYC, AMD EPYC 9755, Intel Xeon).", "r²SCAN+rVV10 points that relax a cluster (first steps chosen on PET-OMat-S v1.0.0, corrected to them), in the DFT code, 3 runs (100 atoms): 147 to 308 s each on 8 vCPUs (AMD EPYC 9755).", "r²SCAN+rVV10 points that relax a cluster, with the search for lower states, in the DFT code, 2 runs (100 atoms): 1,712 to 1,770 s each on 16 vCPUs (Intel Xeon).", "PBEsol points that relax a cluster, with the search for lower states, in the DFT code, 2 runs (100 atoms): 258 to 791 s each on 16 vCPUs (Intel Xeon 6975P-C).", "rev-vdW-DF2 points that relax a cluster, with the search for lower states, in the DFT code, 2 runs (100 atoms): 369 to 481 s each on 16 vCPUs (AMD EPYC, AMD EPYC 9755).", "HSE06+D3(BJ) single point of a cluster on its slab, with the search for lower states, in the DFT code, 2 runs (100 atoms): 1,431 to 1,455 s each on 32 vCPUs (AMD EPYC 9755).", "r²SCAN+rVV10 single points of a cluster lifted off its slab, with the search for lower states, in the DFT code, 2 runs (4 atoms): 137 to 382 s each on 8 vCPUs (AMD EPYC 9755)."]}